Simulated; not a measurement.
{"material": "P-3m1 ZrSe₂(0001) on C2/c Nb₂O₅(111)", "family": "junctions of semiconductors and insulators", "design": {"substrate": "Nb2O5", "film": "ZrSe2", "fit": 1}, "method": "One abrupt interface between two stoichiometric slabs in vacuum, at 0 K, with the film strained to the substrate. Indices are on the axes of each space group's standard setting. Each crystal was relaxed beforehand in r²SCAN+rVV10 in VASP. The learned potential PET-MAD ranked its faces and endings, and with D3 chose the arrangement, and but for magnetic metals and some other magnets set the film's thinning and inner displacements and each slab's far face, which DFT holds as they are. r²SCAN+rVV10 in our DFT code (PAW, 480 eV, dipole correction) relaxed up to 6 Å on each side of the interface, and the same atoms of each slab alone, for up to three pairs of endings. The values are those of the pair with the highest work of separation less the cost of its two cuts, which is the potential's less what the bare slabs gain in DFT. Band edges are those of the unstrained bulk crystals in HSE06, plus any spin–orbit shift from r²SCAN in VASP, lined up by the atoms' potentials in each slab's middle, and followed to the interface along any field there.", "check_against_measurements": {"summary": "The valence offsets were compared with published measurements on 103 pairs, whatever face was measured, and the conduction offsets on 40, many of them derived from measured gaps. They were 0.91 and 0.93 eV off (root mean square). Half of the valence offsets were within 0.38 eV, but 19 missed by over 1 eV, and the worst by 3.9 eV. Sorted afterwards, those with a face that is said to be made neutral by a partly filled plane, or with a warning of a field, did no better than predicting no change, and those with a gap of over 6 eV were about 1.2 eV off. The work and the dipole are unchecked. About a fifth of the library was added after this comparison: most of its magnets, ordered alloys and semimetals, every crystal of over 24 atoms, and those with Pr, Nd or a noble gas.", "properties": {"valence offset": {"bar": "missed, with a mean error in a change of 0.92 eV, against a bar of 0.35 and 1.76 for predicting no change", "least_change_taken_as_resolved": "0.95 eV"}, "conduction offset": {"bar": "missed, with a mean error in a change of 0.70 eV, against a bar of 0.35 and 1.42 for predicting no change", "least_change_taken_as_resolved": "0.95 eV"}}}, "known_limit": "Our DFT code often warns that a k-mesh, which is shifted off Γ, lacks the crystal's symmetry. For 107 bulk crystals with that warning, the HSE06 gaps were within 0.1 eV of VASP's. Its effect on the slabs is untested.", "warnings": ["Nothing tests how far the two crystals would react in time, or whether this interface could be grown. Other faces, endings or oxygen contents can give very different values."], "substrate": {"formula": "Nb2O5", "space_group": "C2/c", "lattice_lengths_A": [12.77, 4.868, 5.545], "face": "(111)", "cells_in_the_ending": 1, "outer_planes_before_relaxing": "O₂, O₂ at 0.7 Å, Nb₂ at 0.9 Å, O₂ at 1.3 Å", "on_the_relaxed_bare_face": "each element's outermost atom lies at a depth of 0.0 Å for O and 0.8 Å for Nb", "hse06_gap_eV": 4.11, "r2scan_rvv10_gap_without_spin_orbit_coupling_eV": 3.09, "spin_orbit_coupling_included": true, "bare_ionisation_energy_eV": 8.3, "bare_electron_affinity_eV": 4.19}, "film": {"formula": "ZrSe2", "space_group": "P-3m1", "lattice_lengths_A": [3.796, 3.796, 6.192], "face": "(0001)", "cells_in_the_ending": 1, "outer_planes_before_relaxing": "Se, Zr at 1.6 Å", "on_the_relaxed_bare_face": "each element's outermost atom lies at a depth of 0.0 Å for Se and 1.6 Å for Zr", "note": "The lattice lengths are the unstrained crystal's, and the bare levels the strained film's.", "hse06_gap_eV": 0.85, "r2scan_rvv10_gap_without_spin_orbit_coupling_eV": 0.6, "spin_orbit_coupling_included": true, "bare_ionisation_energy_eV": 5.97, "bare_electron_affinity_eV": 5.13}, "fit": "4 cells of ZrSe₂(0001) on 1 of Nb₂O₅(111), with [1-100] along [1-10], in 50.3 Å² and 132 atoms; the film is strained by +4.8% and −3.8% in the plane and +0.3% along its normal", "values": {"valence_offset_eV": 2.05, "conduction_offset_eV": -1.21, "work_of_separation_J_per_m2": 0.33, "shortest_distance_across_A": 2.82, "interface_dipole_eV": -0.27, "alignment": "straddling (type I), with the lower conduction edge in ZrSe₂ and the higher valence edge in ZrSe₂"}, "standard_errors": {}, "definitions": {"valence_offset_eV": "The film's valence edge less the substrate's.", "conduction_offset_eV": "The film's conduction edge less the substrate's.", "work_of_separation_J_per_m2": "The energy to part the interface into two relaxed slabs, with the film still strained.", "shortest_distance_across_A": "The shortest distance between an atom of the substrate and one of the film.", "interface_dipole_eV": "How far joining raises the film's levels against the substrate's, from where a common vacuum level puts them."}, "search": ["the learned potential PET-MAD, with D3's dispersion, relaxed 32 placings, and has a work of separation of 0.35 J/m² for this one", "Nb₂O₅ ends, before relaxing and in one cell of its face, in O₂, O₂ at 0.7 Å, Nb₂ at 0.9 Å, O₂ at 1.3 Å", "ZrSe₂ ends, before relaxing and in one cell of its face, in Se, Zr at 1.6 Å"], "other_endings": [], "bonding": "shortest distance across 2.82 Å (Se–O, the film's atom first); contacts within 1.17 times their covalent radii and 0.7 Å of both atoms' shortest: Se–Nb 2.0 per nm² at 3.29 Å", "structure": {"cell_A": [[6.833, 0.0, 0.0], [-0.388, 7.368, 0.0], [0.0, 0.0, 57.6]], "symbols": "O O O O Nb Nb O O Nb Nb O O O O O O O O Nb Nb O O Nb Nb O O O O O O O O Nb Nb O O Nb Nb O O O O O O O O Nb Nb O O Nb Nb O O O O O O O O Nb Nb O O Nb Nb O O O O O O O O Nb Nb O O Nb Nb O O O O Se Zr Se Se Zr Se Se Zr Se Se Zr Se Se Zr Se Se Zr Se Se Zr Se Se Zr Se Se Zr Se Se Zr Se Se Zr Se Se Zr Se Se Zr Se Se Zr Se Se Zr Se Se Zr Se", "substrate_atoms": 84, "positions_from_the_learned_potential_A": [[-0.25, 6.37, 7.16], [2.69, 7.03, 7.3], [1.67, 4.18, 7.74], [4.66, 4.44, 7.91], [-0.2, 4.58, 7.97], [6.73, 0.65, 8.15], [6.51, 2.4, 7.6], [3.4, 2.09, 8.6], [3.18, 3.86, 8.9], [3.29, 0.1, 8.94], [5.26, 0.16, 9.11], [1.31, 0.68, 9.34], [-0.06, 5.03, 9.66], [2.54, 5.73, 9.85], [1.75, 3.26, 10.5], [4.32, 3.9, 10.63], [3.35, 1.0, 11.12], [6.3, 1.6, 11.36], [1.4, 1.61, 11.42], [1.27, 5.21, 11.41], [0.85, 6.93, 11.72], [4.81, 6.37, 11.93], [4.86, 0.74, 12.3], [4.72, 4.37, 12.33], [-0.21, 4.36, 12.3], [2.69, 5.0, 12.67], [1.72, 2.1, 13.09], [4.29, 2.68, 13.22], [3.5, 0.21, 13.84], [6.07, 0.79, 13.97], [4.71, 5.26, 14.4], [0.79, 5.88, 14.69], [2.71, 5.88, 14.7], [2.93, 2.14, 14.75], [2.59, 3.87, 15.12], [6.55, 3.27, 15.25], [6.21, 5.0, 15.62], [6.43, 1.26, 15.67], [1.51, 1.26, 15.68], [4.43, 1.88, 15.97], [3.07, 6.35, 16.4], [5.63, 6.93, 16.53], [4.85, 4.45, 17.15], [0.58, 5.03, 17.28], [6.44, 2.13, 17.7], [2.53, 2.76, 17.99], [4.44, 2.75, 18.0], [4.28, 6.38, 18.06], [4.33, 0.75, 18.43], [1.45, 0.14, 18.55], [1.11, 1.87, 18.92], [0.94, 5.5, 18.98], [2.86, 5.5, 18.99], [5.77, 6.12, 19.28], [4.8, 3.22, 19.71], [0.54, 3.8, 19.83], [6.58, 1.33, 20.45], [2.32, 1.91, 20.58], [0.96, 6.38, 21.01], [3.86, 7.01, 21.36], [5.76, 7.01, 21.33], [6.0, 3.27, 21.37], [5.67, 5.01, 21.74], [2.8, 4.45, 21.97], [2.39, 6.18, 22.27], [2.64, 2.4, 22.26], [4.57, 2.41, 22.31], [0.68, 3.01, 22.56], [6.54, 0.1, 23.03], [2.26, 0.75, 23.17], [1.1, 5.63, 23.83], [3.68, 6.41, 24.01], [2.71, 3.31, 24.36], [5.57, 3.87, 24.59], [0.71, 3.88, 24.71], [0.83, 0.14, 24.77], [0.58, 1.91, 25.07], [4.34, 1.59, 26.03], [4.12, 3.37, 25.56], [3.82, 6.85, 25.72], [5.82, 6.88, 25.73], [1.93, 7.19, 25.95], [0.91, 4.28, 26.37], [3.79, 5.05, 26.46], [4.06, 1.89, 50.44], [2.99, 0.01, 48.88], [4.85, 7.36, 47.33], [3.97, 1.79, 44.31], [2.52, 7.29, 42.75], [4.77, 7.26, 41.19], [3.97, 1.79, 38.1], [2.52, 7.29, 36.54], [4.77, 7.26, 34.98], [3.89, 1.72, 31.95], [2.38, 7.22, 30.44], [4.63, 7.18, 28.85], [3.87, 5.57, 50.44], [2.8, 3.69, 48.88], [5.04, 3.67, 47.33], [3.78, 5.47, 44.31], [2.71, 3.6, 42.75], [4.96, 3.58, 41.19], [3.78, 5.47, 38.1], [2.71, 3.6, 36.54], [4.96, 3.58, 34.98], [3.69, 5.39, 31.95], [2.58, 3.54, 30.41], [4.87, 3.47, 28.84], [0.55, 3.73, 50.44], [6.31, 1.85, 48.88], [1.72, 1.83, 47.33], [0.46, 3.63, 44.31], [6.23, 1.76, 42.75], [1.64, 1.74, 41.19], [0.46, 3.63, 38.1], [6.23, 1.76, 36.54], [1.64, 1.74, 34.98], [0.35, 3.54, 31.96], [6.14, 1.66, 30.4], [1.54, 1.65, 28.85], [0.74, 0.05, 50.44], [6.12, 5.53, 48.88], [1.53, 5.51, 47.33], [0.26, 7.31, 44.31], [6.03, 5.45, 42.75], [1.45, 5.42, 41.19], [0.26, 7.31, 38.1], [6.03, 5.45, 36.54], [1.45, 5.42, 34.98], [0.14, 7.23, 31.96], [5.94, 5.34, 30.39], [1.34, 5.35, 28.91]], "relaxed_positions_A": [[-0.25, 6.37, 7.16], [2.69, 7.03, 7.3], [1.67, 4.18, 7.74], [4.66, 4.44, 7.91], [-0.2, 4.58, 7.97], [6.73, 0.65, 8.15], [6.51, 2.4, 7.6], [3.4, 2.09, 8.6], [3.18, 3.86, 8.9], [3.29, 0.1, 8.94], [5.26, 0.16, 9.11], [1.31, 0.68, 9.34], [-0.06, 5.03, 9.66], [2.54, 5.73, 9.85], [1.75, 3.26, 10.5], [4.32, 3.9, 10.63], [3.35, 1.0, 11.12], [6.3, 1.6, 11.36], [1.4, 1.61, 11.42], [1.27, 5.21, 11.41], [0.85, 6.93, 11.72], [4.81, 6.37, 11.93], [4.86, 0.74, 12.3], [4.72, 4.37, 12.33], [-0.21, 4.36, 12.3], [2.69, 5.0, 12.67], [1.72, 2.1, 13.09], [4.29, 2.68, 13.22], [3.5, 0.21, 13.84], [6.07, 0.79, 13.97], [4.71, 5.26, 14.4], [0.79, 5.88, 14.69], [2.71, 5.88, 14.7], [2.93, 2.14, 14.75], [2.59, 3.87, 15.12], [6.55, 3.27, 15.25], [6.21, 5.0, 15.62], [6.43, 1.26, 15.67], [1.51, 1.26, 15.68], [4.43, 1.88, 15.97], [3.07, 6.35, 16.4], [5.63, 6.93, 16.53], [4.85, 4.45, 17.15], [0.58, 5.03, 17.28], [6.44, 2.13, 17.7], [2.53, 2.76, 17.99], [4.44, 2.75, 18.0], [4.28, 6.38, 18.06], [4.33, 0.75, 18.43], [1.45, 0.14, 18.55], [1.11, 1.87, 18.92], [0.94, 5.5, 18.98], [2.86, 5.5, 18.99], [5.77, 6.12, 19.28], [4.8, 3.22, 19.71], [0.54, 3.8, 19.83], [6.58, 1.33, 20.45], [2.32, 1.91, 20.58], [0.96, 6.38, 21.01], [3.86, 7.02, 21.35], [5.76, 7.0, 21.33], [6.0, 3.26, 21.37], [5.67, 5.0, 21.74], [2.8, 4.45, 21.96], [2.39, 6.17, 22.27], [2.65, 2.39, 22.27], [4.58, 2.39, 22.31], [0.68, 3.0, 22.55], [6.53, 0.09, 23.03], [2.26, 0.74, 23.16], [1.11, 5.62, 23.82], [3.69, 6.39, 23.99], [2.7, 3.3, 24.33], [5.56, 3.86, 24.55], [0.7, 3.88, 24.69], [0.83, 0.13, 24.76], [0.58, 1.9, 25.06], [4.35, 1.58, 25.99], [4.11, 3.37, 25.54], [3.82, 6.84, 25.7], [5.83, 6.85, 25.73], [1.94, 7.18, 25.93], [0.91, 4.27, 26.35], [3.79, 5.03, 26.45], [4.08, 1.94, 50.48], [3.01, 0.06, 48.92], [4.87, 7.4, 47.37], [3.99, 1.84, 44.35], [2.54, 7.34, 42.79], [4.78, 7.31, 41.23], [3.99, 1.84, 38.14], [2.54, 7.34, 36.58], [4.78, 7.31, 35.02], [3.9, 1.75, 31.98], [2.42, 7.24, 30.46], [4.66, 7.19, 28.86], [3.89, 5.62, 50.48], [2.82, 3.74, 48.92], [5.06, 3.72, 47.37], [3.79, 5.52, 44.35], [2.73, 3.65, 42.79], [4.98, 3.63, 41.23], [3.79, 5.52, 38.14], [2.73, 3.65, 36.58], [4.98, 3.63, 35.02], [3.72, 5.41, 31.98], [2.61, 3.56, 30.42], [4.9, 3.49, 28.85], [0.57, 3.78, 50.48], [6.33, 1.9, 48.92], [1.74, 1.88, 47.37], [0.47, 3.68, 44.35], [6.25, 1.81, 42.79], [1.66, 1.78, 41.23], [0.47, 3.68, 38.14], [6.25, 1.81, 36.58], [1.66, 1.78, 35.02], [0.37, 3.56, 31.98], [6.16, 1.69, 30.41], [1.56, 1.67, 28.85], [0.76, 0.09, 50.48], [6.14, 5.58, 48.92], [1.55, 5.56, 47.37], [0.28, 7.36, 44.35], [6.05, 5.49, 42.79], [1.47, 5.47, 41.23], [0.28, 7.36, 38.14], [6.05, 5.49, 36.58], [1.47, 5.47, 35.02], [0.16, 7.26, 31.99], [5.97, 5.37, 30.4], [1.37, 5.38, 28.91]], "largest_force_eV_per_A": 0.052}, "run_times": ["structure search with the learned potential PET-MAD and D3 (132 atoms): 274 s on 16 vCPUs (AMD EPYC).", "r²SCAN+rVV10 potentials and edges of a bulk crystal in our DFT code, 2 runs (3 to 14 atoms): 6 to 8 s each on 16 vCPUs (AMD EPYC, Intel Xeon).", "HSE06 band edges of a bulk crystal in our DFT code, 2 runs (3 to 14 atoms): 7 to 19 s each on 16 vCPUs (AMD EPYC, Intel Xeon).", "r²SCAN+rVV10 relaxation of a slab in our DFT code, 3 runs (48 to 132 atoms): 52 to 252 s each on 16 vCPUs (AMD EPYC, Intel Xeon).", "r²SCAN+rVV10 single point of a slab in our DFT code, 3 runs (48 to 132 atoms): 34 to 338 s each on 16 vCPUs (AMD EPYC, Intel Xeon)."]}